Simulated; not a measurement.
{"material": "P6₃/mmc Nb₄AlC₃(0001) on I-42d CuGaTe₂(103)", "family": "metals on semiconductors and insulators", "design": {"substrate": "CuGaTe2", "film": "Nb4AlC3", "fit": 1}, "method": "One abrupt interface between two stoichiometric slabs in vacuum, at 0 K, with the film strained to the substrate. Indices are on the axes of each space group's standard setting. Each crystal was relaxed beforehand in r²SCAN+rVV10 in VASP. The learned potential PET-MAD ranked its faces and endings, and with D3 chose the arrangement, and but for magnetic metals and some other magnets set the film's thinning and inner displacements and each slab's far face, which DFT holds as they are. r²SCAN+rVV10 in our DFT code (PAW, 480 eV, dipole correction) relaxed up to 6 Å on each side of the interface, and the same atoms of each slab alone, for up to three pairs of endings. The values are those of the pair with the highest work of separation less the cost of its two cuts, which is the potential's less what the bare slabs gain in DFT. Band edges are those of the unstrained bulk crystals in HSE06, plus any spin–orbit shift from r²SCAN in VASP, lined up by the atoms' potentials in each slab's middle, and followed to the interface along any field there.", "check_against_measurements": {"summary": "The barriers were compared with published measurements on 249 pairs, whatever face was measured and with a pair's two barriers related by its measured gap, and were 0.45 eV off for electrons and 0.53 for holes (root mean square), with the largest misses on wide gaps. Their differences between two substrates under one metal beat predicting none, though for electrons only narrowly without the gaps of over 5 eV, but those between two metals on one substrate didn't: they were 0.44 eV off against 0.38, though 70% of those measured at 0.2 eV or more had the right sign. The works were compared with those of 62 pairs, mostly from liquid drops on ceramics or glass and then raised by 28% (the median by which the solid metals' calculated surface energies exceed their liquids' measured surface tensions), and were 0.76 J/m² too high on average, most of all on nitrides, SiC and diamond, and their differences were worse than predicting none (1.04 against 0.54 J/m²). The dipole is unchecked. Where two metals' barriers were calculated to differ by 0.65 eV or more, the measured difference was typically a third of that, so a ranking of metals is the calculation's, and may not hold in real contacts. The 25 electron barriers that were calculated at 0.6 eV or less, with 1.5 eV or more for holes, were 0.5 eV too low on average. About a fifth of the library was added after this comparison: most of its magnets, ordered alloys and semimetals, every crystal of over 24 atoms, and those with Pr, Nd or a noble gas. Eleven electron barriers with those metals, seven of them Cr's, were then 0.77 eV off, or 0.43 without Cr on BN, which was 2.2 eV too low. Three more were stopped unfinished.", "properties": {"electron barrier": {"bar": "missed, with an error in a change of substrate of 0.63 eV, against a bar of 0.40 and 1.31 for predicting no change", "least_change_taken_as_resolved": "0.65 eV"}, "hole barrier": {"bar": "missed, with an error in a change of substrate of 0.80 eV, against a bar of 0.40 and 1.71 for predicting no change", "least_change_taken_as_resolved": "0.8 eV"}}, "failed": {"a barrier's change between two metals on one substrate": "an error of 0.44 eV, against a bar of 0.40 and 0.38 for predicting no change", "work of separation": "an error in a change of 1.04 J/m², against a bar of 0.45 and 0.54 for predicting no change"}}, "known_limit": "Against measurements of liquid metals on crystals with a gap, this method's works of separation did worse than predicting no change. They are those of ideal, clean faces, and can be many times the measured ones, above all on diamond, SiC and nitrides. Our DFT code often warns that a k-mesh, which is shifted off Γ, lacks the crystal's symmetry. For 107 bulk crystals with that warning, the HSE06 gaps were within 0.1 eV of VASP's. Its effect on the slabs is untested.", "warnings": ["Nothing tests how far the two crystals would react in time, or whether this interface could be grown. Other faces, endings or oxygen contents can give very different values."], "caution": "Some of these results are doubtful; see the notes after them.", "substrate": {"formula": "CuGaTe2", "space_group": "I-42d", "lattice_lengths_A": [6.003, 6.003, 11.971], "face": "(103)", "cells_in_the_ending": 1, "outer_planes_before_relaxing": "Cu, Te at 0.4 Å, Cu at 0.8 Å, Te at 1.3 Å", "on_the_relaxed_bare_face": "each element's outermost atom lies at a depth of 0.0 Å for Te, 0.7 Å for Cu and 2.0 Å for Ga", "hse06_gap_eV": 1.2, "r2scan_rvv10_gap_without_spin_orbit_coupling_eV": 0.78, "spin_orbit_coupling_included": true, "bare_ionisation_energy_eV": 5.06, "bare_electron_affinity_eV": 3.86}, "film": {"formula": "Nb4AlC3", "space_group": "P6_3/mmc", "lattice_lengths_A": [3.135, 3.135, 24.262], "face": "(0001)", "cells_in_the_ending": 1, "outer_planes_before_relaxing": "Nb, C at 1.2 Å, Nb at 2.5 Å", "on_the_relaxed_bare_face": "each element's outermost atom lies at a depth of 0.0 Å for Nb, 1.2 Å for C and 10.0 Å for Al", "note": "The lattice lengths are the unstrained crystal's, and the bare levels the strained film's.", "bare_work_function_eV": 4.63}, "fit": "8 cells of Nb₄AlC₃(0001) on 1 of CuGaTe₂(103), with [11-20] along [010], in 64.9 Å² and 120 atoms; the film is strained by −0.4% and −4.3% in the plane and +2.0% along its normal", "values": {"electron_barrier_eV": 0.87, "hole_barrier_eV": 0.33, "work_of_separation_J_per_m2": 2.56, "shortest_distance_across_A": 2.65, "interface_dipole_eV": -0.1}, "standard_errors": {}, "definitions": {"electron_barrier_eV": "The substrate's conduction edge less the Fermi level.", "hole_barrier_eV": "The Fermi level less the substrate's valence edge.", "work_of_separation_J_per_m2": "The energy to part the interface into two relaxed slabs, with the film still strained.", "shortest_distance_across_A": "The shortest distance between an atom of the substrate and one of the film.", "interface_dipole_eV": "How far joining raises the film's levels against the substrate's, from where a common vacuum level puts them."}, "search": ["the learned potential PET-MAD, with D3's dispersion, relaxed 64 placings of 4 pairs of endings, and has a work of separation of 2.89 J/m² for this one", "CuGaTe₂ ends, before relaxing and in one cell of its face, in Cu, Te at 0.4 Å, Cu at 0.8 Å, Te at 1.3 Å", "Nb₄AlC₃ ends, before relaxing and in one cell of its face, in Nb, C at 1.2 Å, Nb at 2.5 Å"], "other_endings": ["in the same DFT with CuGaTe₂ ending in Te, Ga at 0.4 Å, Te at 0.8 Å, Ga at 1.2 Å, which ranks 0.19 J/m² behind: electron barrier 0.79 eV, hole barrier 0.41 eV, dipole −0.25 eV and work of separation 2.37 J/m², with a bare ionisation energy of 5.30 eV for CuGaTe₂ and Nb–Ga nearest across (its joined cell's furthest atom, of Ga, moved 1.34 Å; less sure, for a rearranged joined cell)", "in the same DFT with Nb₄AlC₃ ending in Al, Nb at 2.3 Å, which ranks 1.03 J/m² behind: electron barrier 0.65 eV, hole barrier 0.55 eV, dipole −0.17 eV and work of separation 1.59 J/m², with a bare work function of 4.35 eV for Nb₄AlC₃ and Al–Cu nearest across (its joined cell's furthest atom, of Cu, moved 0.52 Å)"], "bonding": "shortest distance across 2.65 Å (Nb–Cu, the film's atom first); contacts within 1.17 times their covalent radii and 0.7 Å of both atoms' shortest: Nb–Cu 9.2 per nm² at 2.65–3.05 Å, Nb–Te 13.9 per nm² at 2.72–3.23 Å, Nb–Ga 4.6 per nm² at 2.77–3.00 Å", "structure": {"cell_A": [[6.003, 0.0, 0.0], [-3.002, 10.812, 0.0], [0.0, 0.0, 48.0]], "symbols": "Te Ga Te Ga Te Cu Te Cu Te Ga Te Ga Te Cu Te Cu Te Ga Te Ga Te Cu Te Cu Te Ga Te Ga Te Cu Te Cu Te Ga Te Ga Te Cu Te Cu Te Ga Te Ga Te Cu Te Cu Te Ga Te Ga Te Cu Te Cu Al Nb C Nb C Nb C Nb Al Nb C Nb C Nb C Nb Al Nb C Nb C Nb C Nb Al Nb C Nb C Nb C Nb Al Nb C Nb C Nb C Nb Al Nb C Nb C Nb C Nb Al Nb C Nb C Nb C Nb Al Nb C Nb C Nb C Nb", "substrate_atoms": 56, "positions_from_the_learned_potential_A": [[-1.65, 6.22, 6.85], [-0.5, 4.37, 7.99], [4.42, 2.01, 7.69], [5.61, 0.08, 8.92], [1.43, 8.63, 8.6], [3.09, 6.65, 9.04], [1.58, 4.57, 9.57], [3.08, 2.48, 9.87], [1.61, 0.45, 10.5], [0.02, 9.02, 10.79], [-1.59, 7.0, 11.23], [0.02, 4.95, 11.65], [4.5, 2.82, 12.01], [-0.0, 0.78, 12.48], [1.57, 9.52, 12.89], [3.0, 7.44, 13.31], [1.5, 5.42, 13.76], [3.0, 3.28, 14.14], [1.43, 1.21, 14.55], [-0.0, 9.94, 14.97], [-1.5, 7.8, 15.35], [-0.0, 5.78, 15.8], [4.57, 3.71, 16.22], [-0.0, 1.63, 16.63], [1.5, 10.42, 17.08], [3.0, 8.28, 17.46], [1.43, 6.21, 17.88], [3.0, 4.13, 18.29], [1.5, 1.99, 18.67], [0.0, 10.78, 19.12], [-1.43, 8.71, 19.54], [-0.0, 6.63, 19.95], [4.5, 4.61, 20.41], [-0.0, 2.47, 20.78], [4.43, 0.39, 21.2], [3.0, 9.13, 21.62], [1.5, 6.99, 21.99], [3.0, 4.97, 22.45], [1.57, 2.89, 22.86], [3.0, 0.81, 23.28], [-1.5, 9.61, 23.73], [0.0, 7.47, 24.11], [4.36, 5.46, 24.54], [-0.15, 3.34, 24.85], [4.58, 1.08, 25.26], [-2.73, 10.1, 25.99], [1.46, 8.05, 26.31], [2.84, 5.89, 26.59], [1.64, 3.59, 26.71], [2.12, 0.85, 26.5], [-2.39, 9.3, 28.85], [1.86, 6.28, 28.9], [-1.14, 5.83, 28.72], [0.82, 3.88, 29.04], [3.56, 1.5, 28.94], [0.36, 8.4, 28.75], [3.46, 3.58, 41.15], [4.96, 2.66, 38.9], [-1.04, 4.45, 37.69], [3.46, 3.53, 36.37], [4.97, 2.62, 35.01], [-1.05, 4.4, 33.65], [3.47, 3.49, 32.28], [5.01, 2.56, 31.11], [-1.04, 6.28, 41.15], [0.46, 5.37, 38.9], [0.46, 7.15, 37.69], [-1.05, 6.24, 36.37], [0.46, 5.31, 35.01], [0.45, 7.1, 33.65], [-1.07, 6.21, 32.31], [0.46, 5.28, 31.16], [0.46, 3.58, 41.15], [1.96, 2.66, 38.9], [1.96, 4.45, 37.69], [0.45, 3.53, 36.37], [1.95, 2.62, 35.02], [1.96, 4.4, 33.66], [0.46, 3.51, 32.35], [1.96, 2.56, 31.12], [1.96, 6.28, 41.15], [3.46, 5.37, 38.9], [3.46, 7.15, 37.69], [1.96, 6.24, 36.37], [3.46, 5.32, 35.02], [3.45, 7.09, 33.66], [1.95, 6.22, 32.34], [3.41, 5.31, 31.11], [3.46, 8.98, 41.15], [-1.04, 8.07, 38.9], [-1.04, 9.86, 37.69], [3.46, 8.94, 36.37], [-1.05, 8.02, 35.02], [-1.04, 9.8, 33.64], [3.48, 8.85, 32.32], [-1.04, 7.98, 31.01], [0.46, 8.98, 41.15], [1.96, 8.07, 38.9], [1.96, 9.86, 37.69], [0.45, 8.94, 36.37], [1.95, 8.02, 35.01], [1.96, 9.81, 33.64], [0.45, 8.84, 32.32], [1.97, 8.02, 31.04], [4.96, 0.87, 41.15], [-2.54, 10.77, 38.9], [0.46, 1.75, 37.69], [4.96, 0.83, 36.37], [-2.55, 10.72, 35.01], [0.46, 1.71, 33.66], [4.93, 0.81, 32.31], [-2.54, 10.68, 31.22], [1.96, 0.87, 41.15], [0.46, 10.77, 38.9], [3.46, 1.75, 37.69], [1.96, 0.83, 36.37], [0.46, 10.72, 35.01], [3.46, 1.72, 33.68], [1.99, 0.79, 32.33], [0.46, 10.64, 31.13]], "relaxed_positions_A": [[-1.65, 6.22, 6.85], [-0.5, 4.37, 7.99], [4.42, 2.01, 7.69], [5.61, 0.08, 8.92], [1.43, 8.63, 8.6], [3.09, 6.65, 9.04], [1.58, 4.57, 9.57], [3.08, 2.48, 9.87], [1.61, 0.45, 10.5], [0.02, 9.02, 10.79], [-1.59, 7.0, 11.23], [0.02, 4.95, 11.65], [4.5, 2.82, 12.01], [0.0, 0.78, 12.48], [1.57, 9.52, 12.89], [3.0, 7.44, 13.31], [1.5, 5.42, 13.76], [3.0, 3.28, 14.14], [1.43, 1.21, 14.55], [0.0, 9.94, 14.97], [-1.5, 7.8, 15.35], [0.0, 5.78, 15.8], [4.57, 3.71, 16.22], [0.0, 1.63, 16.63], [1.5, 10.42, 17.08], [3.0, 8.28, 17.46], [1.43, 6.21, 17.88], [3.0, 4.13, 18.29], [1.5, 1.99, 18.67], [0.0, 10.78, 19.12], [-1.43, 8.71, 19.54], [0.0, 6.63, 19.95], [4.5, 4.61, 20.41], [0.0, 2.47, 20.78], [4.43, 0.39, 21.2], [3.0, 9.13, 21.62], [1.5, 6.99, 21.99], [3.0, 4.97, 22.45], [1.57, 2.89, 22.86], [3.0, 0.81, 23.28], [-1.5, 9.61, 23.73], [0.0, 7.47, 24.11], [4.33, 5.47, 24.56], [-0.14, 3.36, 24.85], [4.54, 1.14, 25.27], [-2.79, 10.13, 25.9], [1.48, 8.1, 26.35], [2.77, 5.87, 26.62], [1.55, 3.59, 26.81], [2.1, 0.86, 26.58], [-2.17, 9.31, 28.85], [1.89, 6.37, 28.89], [-1.05, 5.77, 28.74], [0.38, 3.41, 29.06], [3.72, 1.59, 28.94], [0.59, 8.67, 28.88], [3.57, 3.59, 41.15], [5.06, 2.67, 38.9], [-0.94, 4.46, 37.69], [3.56, 3.54, 36.37], [5.06, 2.62, 35.03], [-0.95, 4.41, 33.66], [3.56, 3.51, 32.33], [5.06, 2.57, 31.21], [-0.94, 6.29, 41.15], [0.56, 5.38, 38.9], [0.56, 7.16, 37.69], [-0.94, 6.25, 36.37], [0.56, 5.33, 35.02], [0.56, 7.1, 33.66], [-0.95, 6.19, 32.34], [0.55, 5.27, 31.13], [0.56, 3.59, 41.15], [2.06, 2.67, 38.9], [2.06, 4.46, 37.69], [0.56, 3.54, 36.37], [2.06, 2.63, 35.03], [2.07, 4.4, 33.66], [0.56, 3.52, 32.37], [2.07, 2.58, 31.17], [2.07, 6.29, 41.15], [3.56, 5.38, 38.9], [3.56, 7.16, 37.69], [2.06, 6.25, 36.37], [3.56, 5.33, 35.03], [3.56, 7.11, 33.66], [2.05, 6.21, 32.34], [3.56, 5.32, 31.15], [3.57, 8.99, 41.15], [-0.94, 8.08, 38.9], [-0.94, 9.86, 37.69], [3.56, 8.95, 36.37], [-0.94, 8.03, 35.02], [-0.94, 9.82, 33.66], [3.58, 8.91, 32.34], [-0.92, 7.98, 31.09], [0.56, 8.99, 41.15], [2.06, 8.08, 38.9], [2.06, 9.86, 37.69], [0.56, 8.95, 36.37], [2.06, 8.03, 35.02], [2.06, 9.82, 33.67], [0.56, 8.88, 32.34], [2.07, 8.01, 31.12], [5.07, 0.88, 41.15], [-2.44, 10.78, 38.9], [0.56, 1.75, 37.69], [5.06, 0.84, 36.37], [-2.44, 10.73, 35.03], [0.56, 1.7, 33.67], [5.05, 0.78, 32.36], [-2.44, 10.67, 31.19], [2.07, 0.88, 41.15], [0.56, 10.78, 38.9], [3.56, 1.75, 37.69], [2.06, 0.84, 36.37], [0.56, 10.73, 35.03], [3.56, 1.7, 33.69], [2.07, 0.79, 32.33], [0.56, 10.69, 31.16]], "largest_force_eV_per_A": 0.058}, "notes_on_the_results": {"warnings": ["The joined cell has rearranged, moving an atom of Cu in CuGaTe₂ by 3.4 Å, and another search could end elsewhere."]}, "run_times": ["structure search with the learned potential PET-MAD and D3 (120 atoms): 248 s on 16 vCPUs (AMD EPYC).", "r²SCAN+rVV10 potentials and edges of a bulk crystal in our DFT code (8 atoms): 8 s on 16 vCPUs (AMD EPYC).", "HSE06 band edges of a bulk crystal in our DFT code (8 atoms): 24 s on 16 vCPUs (Intel Xeon).", "r²SCAN+rVV10 relaxation of a slab in our DFT code, 7 runs (56 to 120 atoms): 61 to 2,786 s each on 16 vCPUs (AMD EPYC, Intel Xeon).", "r²SCAN+rVV10 single point of a slab in our DFT code, 7 runs (56 to 120 atoms): 87 to 660 s each on 16 vCPUs (Intel Xeon)."]}